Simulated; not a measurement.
{"material": "P4₂/nmc HfO₂(100) on Ima2 Ca₂Al₂O₅(010)", "family": "junctions of semiconductors and insulators", "design": {"substrate": "Ca2Al2O5", "film": "HfO2 P4_2/nmc", "fit": 1}, "method": "One abrupt interface between two stoichiometric slabs in vacuum, at 0 K, with the film strained to the substrate. Indices are on the axes of each space group's standard setting. Each crystal was relaxed beforehand in r²SCAN+rVV10 in VASP. The learned potential PET-MAD ranked its faces and endings, and with D3 chose the arrangement, and but for magnetic metals and some other magnets set the film's thinning and inner displacements and each slab's far face, which DFT holds as they are. r²SCAN+rVV10 in our DFT code (PAW, 480 eV, dipole correction) relaxed up to 6 Å on each side of the interface, and the same atoms of each slab alone, for up to three pairs of endings. The values are those of the pair with the highest work of separation less the cost of its two cuts, which is the potential's less what the bare slabs gain in DFT. Band edges are those of the unstrained bulk crystals in HSE06, plus any spin–orbit shift from r²SCAN in VASP, lined up by the atoms' potentials in each slab's middle, and followed to the interface along any field there.", "check_against_measurements": {"summary": "The valence offsets were compared with published measurements on 103 pairs, whatever face was measured, and the conduction offsets on 40, many of them derived from measured gaps. They were 0.91 and 0.93 eV off (root mean square). Half of the valence offsets were within 0.38 eV, but 19 missed by over 1 eV, and the worst by 3.9 eV. Sorted afterwards, those with a face that is said to be made neutral by a partly filled plane, or with a warning of a field, did no better than predicting no change, and those with a gap of over 6 eV were about 1.2 eV off. The work and the dipole are unchecked. About a fifth of the library was added after this comparison: most of its magnets, ordered alloys and semimetals, every crystal of over 24 atoms, and those with Pr, Nd or a noble gas.", "properties": {"valence offset": {"bar": "missed, with a mean error in a change of 0.92 eV, against a bar of 0.35 and 1.76 for predicting no change", "least_change_taken_as_resolved": "0.95 eV"}, "conduction offset": {"bar": "missed, with a mean error in a change of 0.70 eV, against a bar of 0.35 and 1.42 for predicting no change", "least_change_taken_as_resolved": "0.95 eV"}}}, "known_limit": "Our DFT code often warns that a k-mesh, which is shifted off Γ, lacks the crystal's symmetry. For 107 bulk crystals with that warning, the HSE06 gaps were within 0.1 eV of VASP's. Its effect on the slabs is untested.", "warnings": ["Nothing tests how far the two crystals would react in time, or whether this interface could be grown. Other faces, endings or oxygen contents can give very different values."], "caution": "Some of these results are doubtful; see the notes after them.", "substrate": {"formula": "Ca2Al2O5", "space_group": "Ima2", "lattice_lengths_A": [14.377, 5.391, 5.214], "face": "(010)", "cells_in_the_ending": 1, "outer_planes_before_relaxing": "O₂, O at 0.6 Å, Ca₂AlO₂ at 1.1 Å, Ca₂Al₂O₂ at 1.5 Å (the cut goes through a plane of O₄, and leaves it partly filled, with O₂)", "on_the_relaxed_bare_face": "each element's outermost atom lies at a depth of 0.0 Å for O, 0.7 Å for Al and 0.8 Å for Ca", "hse06_gap_eV": 5.29, "r2scan_rvv10_gap_without_spin_orbit_coupling_eV": 4.25, "spin_orbit_coupling_included": false, "bare_ionisation_energy_eV": 7.15, "bare_electron_affinity_eV": 1.86}, "film": {"formula": "HfO2", "space_group": "P4_2/nmc", "lattice_lengths_A": [3.564, 3.564, 5.152], "face": "(100)", "cells_in_the_ending": 1, "outer_planes_before_relaxing": "HfO₂, HfO₂ at 1.8 Å", "on_the_relaxed_bare_face": "each element's outermost atom lies at a depth of 0.0 Å for O and 0.3 Å for Hf", "note": "The lattice lengths are the unstrained crystal's, and the bare levels the strained film's.", "hse06_gap_eV": 6.3, "r2scan_rvv10_gap_without_spin_orbit_coupling_eV": 5.16, "spin_orbit_coupling_included": true, "bare_ionisation_energy_eV": 7.2, "bare_electron_affinity_eV": 0.9}, "fit": "4 cells of HfO₂(100) on 1 of Ca₂Al₂O₅(010), with [001] along [001], in 75.0 Å² and 258 atoms; the film is strained by +1.2% and +0.8% in the plane and −0.5% along its normal", "values": {"valence_offset_eV": -0.21, "conduction_offset_eV": 0.81, "work_of_separation_J_per_m2": 2.09, "shortest_distance_across_A": 1.8, "interface_dipole_eV": -0.15, "alignment": "straddling (type I), with the lower conduction edge in Ca₂Al₂O₅ and the higher valence edge in Ca₂Al₂O₅"}, "standard_errors": {}, "definitions": {"valence_offset_eV": "The film's valence edge less the substrate's.", "conduction_offset_eV": "The film's conduction edge less the substrate's.", "work_of_separation_J_per_m2": "The energy to part the interface into two relaxed slabs, with the film still strained.", "shortest_distance_across_A": "The shortest distance between an atom of the substrate and one of the film.", "interface_dipole_eV": "How far joining raises the film's levels against the substrate's, from where a common vacuum level puts them."}, "search": ["the learned potential PET-MAD, with D3's dispersion, relaxed 32 placings, and has a work of separation of 2.15 J/m² for this one", "Ca₂Al₂O₅ ends, before relaxing and in one cell of its face, in O₂, O at 0.6 Å, Ca₂AlO₂ at 1.1 Å, Ca₂Al₂O₂ at 1.5 Å (the cut goes through a plane of O₄, and leaves it partly filled, with O₂)", "HfO₂ ends, before relaxing and in one cell of its face, in HfO₂, HfO₂ at 1.8 Å"], "other_endings": [], "bonding": "shortest distance across 1.80 Å (O–Al, the film's atom first); contacts within 1.17 times their covalent radii and 0.7 Å of both atoms' shortest: O–Al 1.3 per nm² at 1.80 Å, Hf–O 4.0 per nm² at 2.02–2.12 Å, O–Ca 4.0 per nm² at 2.29–2.48 Å", "structure": {"cell_A": [[5.214, 0.0, 0.0], [0.0, 14.377, 0.0], [0.0, 0.0, 51.2]], "symbols": "O O O Al O O Ca Ca Al Al Ca Ca O O Al O O O O O O Al O O Ca Ca Al Al Ca Ca O O Al O O O O O O Al O O Ca Ca Al Al Ca Ca O O Al O O O O O O Al O O Ca Ca Al Al Ca Ca O O Al O O O O O O Al O O Ca Ca Al Al Ca Ca O O Al O O O O O O Al O O Ca Ca Al Al Ca Ca O O Al O O O O O O Al O O Ca Ca Al Al Ca Ca O O Al O O O Hf O O Hf O O Hf O O Hf O O Hf O O Hf O O Hf O O Hf O O Hf O O Hf O O Hf O O Hf O O Hf O O Hf O O Hf O O Hf O O Hf O O Hf O O Hf O O Hf O O Hf O O Hf O O Hf O O Hf O O Hf O O Hf O O Hf O O Hf O O Hf O O Hf O O Hf O O Hf O O Hf O O Hf O O Hf O O Hf O O Hf O O Hf O O Hf O O Hf O O Hf O O Hf O O Hf O O Hf O O", "substrate_atoms": 126, "positions_from_the_learned_potential_A": [[1.18, 7.24, 6.55], [1.18, 14.33, 6.55], [0.65, 10.78, 6.89], [2.28, 10.78, 7.32], [2.86, 2.01, 7.29], [2.86, 5.18, 7.28], [5.21, 1.57, 7.42], [5.21, 5.62, 7.41], [2.47, 0.21, 7.71], [2.47, 6.98, 7.71], [5.21, 12.74, 7.63], [5.21, 8.82, 7.63], [2.88, 12.31, 7.82], [2.88, 9.24, 7.82], [2.48, 3.6, 7.95], [0.7, 3.6, 8.29], [1.39, 6.95, 9.12], [1.39, 0.23, 9.12], [3.99, 0.14, 8.81], [3.99, 7.04, 8.81], [3.28, 3.6, 9.54], [5.03, 3.6, 9.87], [0.16, 9.21, 9.98], [0.16, 12.36, 9.98], [2.64, 8.73, 10.13], [2.64, 12.84, 10.13], [0.06, 7.2, 10.31], [0.06, 14.37, 10.31], [2.65, 5.6, 10.47], [2.65, 1.59, 10.47], [0.1, 5.14, 10.62], [0.1, 2.05, 10.62], [5.03, 10.78, 10.68], [3.26, 10.78, 11.02], [3.93, 14.23, 11.59], [3.93, 7.34, 11.59], [1.33, 7.34, 11.71], [1.33, 14.23, 11.71], [0.65, 10.78, 12.26], [2.4, 10.78, 12.59], [2.73, 2.03, 12.7], [2.73, 5.16, 12.7], [0.02, 1.54, 12.87], [0.02, 5.64, 12.87], [2.66, 14.38, 13.0], [2.66, 7.19, 13.0], [0.02, 12.83, 13.12], [0.02, 8.73, 13.12], [2.73, 12.35, 13.29], [2.73, 9.22, 13.29], [2.4, 3.59, 13.4], [0.65, 3.59, 13.73], [1.35, 7.04, 14.33], [1.35, 0.15, 14.33], [3.95, 0.15, 14.36], [3.95, 7.04, 14.36], [3.25, 3.59, 14.96], [5.01, 3.59, 15.29], [0.13, 9.22, 15.4], [0.13, 12.35, 15.4], [2.62, 8.73, 15.56], [2.62, 12.83, 15.56], [0.05, 7.19, 15.69], [0.05, 14.38, 15.69], [2.62, 5.64, 15.82], [2.62, 1.54, 15.82], [0.13, 5.16, 15.99], [0.13, 2.03, 15.99], [5.01, 10.78, 16.09], [3.25, 10.78, 16.42], [3.95, 14.23, 17.03], [3.95, 7.33, 17.03], [1.35, 7.33, 17.05], [1.35, 14.23, 17.05], [0.65, 10.78, 17.65], [2.4, 10.78, 17.99], [2.73, 2.03, 18.09], [2.73, 5.16, 18.09], [0.02, 1.54, 18.26], [0.02, 5.64, 18.26], [2.66, 14.38, 18.39], [2.66, 7.19, 18.39], [0.02, 12.83, 18.51], [0.02, 8.73, 18.51], [2.73, 12.35, 18.68], [2.73, 9.22, 18.68], [2.4, 3.59, 18.79], [0.65, 3.59, 19.12], [1.32, 7.07, 19.63], [1.32, 0.15, 19.69], [3.93, 0.16, 19.77], [3.93, 6.99, 19.89], [3.27, 3.61, 20.35], [5.03, 3.62, 20.71], [5.21, 9.2, 20.8], [0.11, 12.29, 20.72], [2.67, 8.74, 20.86], [2.6, 12.84, 20.88], [0.17, 7.06, 21.02], [0.02, 14.33, 21.08], [2.78, 5.46, 21.68], [2.64, 1.57, 21.28], [0.19, 5.19, 21.45], [0.15, 2.06, 21.45], [4.93, 10.78, 21.49], [3.15, 10.81, 21.75], [3.97, 14.1, 22.47], [3.92, 7.17, 23.08], [1.41, 7.41, 22.26], [1.33, 14.17, 22.28], [0.51, 10.8, 23.11], [2.29, 10.9, 23.3], [2.86, 1.57, 23.73], [3.39, 4.21, 23.52], [0.01, 1.72, 23.72], [5.12, 5.43, 24.13], [2.44, 14.19, 23.62], [2.37, 7.71, 23.67], [5.02, 12.74, 24.11], [4.96, 8.91, 24.29], [2.68, 12.42, 24.03], [2.7, 9.4, 24.03], [2.66, 3.08, 24.61], [0.97, 3.54, 24.8], [1.24, 7.22, 24.88], [1.09, 0.05, 24.89], [1.11, 7.3, 44.31], [5.19, 9.1, 44.65], [2.42, 9.1, 44.59], [3.77, 9.1, 43.08], [4.95, 7.3, 42.82], [2.39, 7.3, 42.77], [1.59, 7.3, 40.86], [0.66, 9.1, 40.86], [3.25, 9.1, 41.02], [4.27, 9.1, 39.2], [0.07, 7.3, 39.2], [2.68, 7.3, 39.2], [1.65, 7.3, 37.43], [0.64, 9.09, 37.43], [3.24, 9.09, 37.43], [4.27, 9.1, 35.65], [0.07, 7.3, 35.65], [2.68, 7.3, 35.65], [1.65, 7.3, 33.88], [0.64, 9.09, 33.88], [3.24, 9.09, 33.88], [4.27, 9.1, 32.11], [0.07, 7.3, 32.11], [2.68, 7.3, 32.11], [1.6, 7.3, 30.44], [0.67, 9.1, 30.46], [3.27, 9.04, 30.32], [3.82, 9.02, 28.33], [5.01, 7.3, 28.44], [2.48, 7.3, 28.58], [1.22, 7.24, 26.92], [5.15, 9.19, 26.54], [2.43, 9.08, 26.83], [1.11, 10.9, 44.31], [5.19, 12.69, 44.65], [2.42, 12.69, 44.59], [3.77, 12.69, 43.08], [4.95, 10.9, 42.82], [2.39, 10.9, 42.77], [1.59, 10.9, 40.86], [0.66, 12.7, 40.86], [3.25, 12.69, 41.02], [4.27, 12.69, 39.2], [0.07, 10.9, 39.2], [2.68, 10.9, 39.2], [1.65, 10.89, 37.43], [0.64, 12.69, 37.43], [3.24, 12.69, 37.43], [4.27, 12.69, 35.65], [0.07, 10.9, 35.65], [2.68, 10.9, 35.65], [1.65, 10.89, 33.88], [0.64, 12.69, 33.88], [3.24, 12.69, 33.88], [4.27, 12.69, 32.11], [0.07, 10.9, 32.11], [2.68, 10.9, 32.11], [1.55, 10.92, 30.47], [0.65, 12.73, 30.41], [3.21, 12.75, 30.27], [3.84, 12.56, 28.33], [5.05, 10.84, 28.59], [2.49, 10.8, 28.65], [1.2, 10.79, 27.08], [5.14, 12.4, 26.48], [2.39, 12.58, 26.93], [1.11, 0.11, 44.31], [5.19, 1.91, 44.65], [2.42, 1.91, 44.59], [3.77, 1.91, 43.08], [4.95, 0.11, 42.82], [2.39, 0.11, 42.77], [1.59, 0.12, 40.86], [0.66, 1.91, 40.86], [3.25, 1.91, 41.02], [4.27, 1.91, 39.2], [0.07, 0.11, 39.2], [2.68, 0.12, 39.2], [1.65, 0.11, 37.43], [0.64, 1.91, 37.43], [3.24, 1.9, 37.43], [4.27, 1.91, 35.65], [0.07, 0.11, 35.65], [2.68, 0.12, 35.65], [1.65, 0.11, 33.88], [0.64, 1.91, 33.88], [3.24, 1.9, 33.88], [4.27, 1.91, 32.11], [0.07, 0.11, 32.11], [2.68, 0.12, 32.11], [1.65, 0.18, 30.38], [0.65, 1.91, 30.4], [3.28, 1.84, 30.28], [3.86, 1.99, 28.21], [4.84, 14.32, 28.37], [2.34, 0.4, 28.36], [1.04, 14.24, 26.89], [0.3, 1.84, 26.91], [2.99, 2.69, 26.33], [1.11, 3.71, 44.31], [5.19, 5.51, 44.65], [2.42, 5.51, 44.59], [3.77, 5.5, 43.08], [4.95, 3.71, 42.82], [2.39, 3.71, 42.77], [1.59, 3.71, 40.86], [0.66, 5.51, 40.86], [3.25, 5.51, 41.02], [4.27, 5.5, 39.2], [0.07, 3.71, 39.2], [2.68, 3.71, 39.2], [1.65, 3.7, 37.43], [0.64, 5.5, 37.43], [3.24, 5.5, 37.43], [4.27, 5.5, 35.65], [0.07, 3.71, 35.65], [2.68, 3.71, 35.65], [1.65, 3.7, 33.88], [0.64, 5.5, 33.88], [3.24, 5.5, 33.88], [4.27, 5.5, 32.11], [0.07, 3.71, 32.11], [2.68, 3.71, 32.11], [1.58, 3.73, 30.42], [0.63, 5.52, 30.43], [3.22, 5.49, 30.31], [3.82, 5.5, 28.3], [4.97, 3.77, 28.52], [2.41, 3.63, 28.56], [1.13, 3.78, 26.91], [5.14, 5.51, 26.59], [2.43, 5.53, 26.82]], "relaxed_positions_A": [[1.18, 7.24, 6.55], [1.18, 14.33, 6.55], [0.65, 10.78, 6.89], [2.28, 10.78, 7.32], [2.86, 2.01, 7.29], [2.86, 5.18, 7.28], [5.21, 1.57, 7.42], [5.21, 5.62, 7.41], [2.47, 0.21, 7.71], [2.47, 6.98, 7.71], [5.21, 12.74, 7.63], [5.21, 8.82, 7.63], [2.88, 12.31, 7.82], [2.88, 9.24, 7.82], [2.48, 3.6, 7.95], [0.7, 3.6, 8.29], [1.39, 6.95, 9.12], [1.39, 0.23, 9.12], [3.99, 0.14, 8.81], [3.99, 7.04, 8.81], [3.28, 3.6, 9.54], [5.03, 3.6, 9.87], [0.16, 9.21, 9.98], [0.16, 12.36, 9.98], [2.64, 8.73, 10.13], [2.64, 12.84, 10.13], [0.06, 7.2, 10.31], [0.06, 14.37, 10.31], [2.65, 5.6, 10.47], [2.65, 1.59, 10.47], [0.1, 5.14, 10.62], [0.1, 2.05, 10.62], [5.03, 10.78, 10.68], [3.26, 10.78, 11.02], [3.93, 14.23, 11.59], [3.93, 7.34, 11.59], [1.33, 7.34, 11.71], [1.33, 14.23, 11.71], [0.65, 10.78, 12.26], [2.4, 10.78, 12.59], [2.73, 2.03, 12.7], [2.73, 5.16, 12.7], [0.02, 1.54, 12.87], [0.02, 5.64, 12.87], [2.66, 14.38, 13.0], [2.66, 7.19, 13.0], [0.02, 12.83, 13.12], [0.02, 8.73, 13.12], [2.73, 12.35, 13.29], [2.73, 9.22, 13.29], [2.4, 3.59, 13.4], [0.65, 3.59, 13.73], [1.35, 7.04, 14.33], [1.35, 0.15, 14.33], [3.95, 0.15, 14.36], [3.95, 7.04, 14.36], [3.25, 3.59, 14.96], [5.01, 3.59, 15.29], [0.13, 9.22, 15.4], [0.13, 12.35, 15.4], [2.62, 8.73, 15.56], [2.62, 12.83, 15.56], [0.05, 7.19, 15.69], [0.05, 14.38, 15.69], [2.62, 5.64, 15.82], [2.62, 1.54, 15.82], [0.13, 5.16, 15.99], [0.13, 2.03, 15.99], [5.01, 10.78, 16.09], [3.25, 10.78, 16.42], [3.95, 14.23, 17.03], [3.95, 7.33, 17.03], [1.35, 7.33, 17.05], [1.35, 14.23, 17.05], [0.65, 10.78, 17.65], [2.4, 10.78, 17.99], [2.73, 2.03, 18.09], [2.73, 5.16, 18.09], [0.02, 1.54, 18.26], [0.02, 5.64, 18.26], [2.66, 14.38, 18.39], [2.66, 7.19, 18.39], [0.02, 12.83, 18.51], [0.02, 8.73, 18.51], [2.73, 12.35, 18.68], [2.73, 9.22, 18.68], [2.4, 3.59, 18.79], [0.65, 3.59, 19.12], [1.32, 7.08, 19.63], [1.32, 0.15, 19.69], [3.93, 0.16, 19.78], [3.92, 6.99, 19.9], [3.27, 3.61, 20.36], [5.04, 3.63, 20.71], [5.2, 9.19, 20.81], [0.11, 12.28, 20.72], [2.67, 8.74, 20.86], [2.6, 12.84, 20.88], [0.17, 7.07, 21.02], [0.02, 14.32, 21.08], [2.78, 5.46, 21.67], [2.64, 1.56, 21.28], [0.19, 5.2, 21.45], [0.16, 2.07, 21.45], [4.93, 10.77, 21.5], [3.15, 10.81, 21.76], [3.97, 14.1, 22.47], [3.92, 7.16, 23.09], [1.41, 7.41, 22.27], [1.32, 14.17, 22.29], [0.51, 10.8, 23.12], [2.29, 10.9, 23.31], [2.86, 1.57, 23.73], [3.39, 4.2, 23.52], [0.01, 1.73, 23.71], [5.12, 5.42, 24.13], [2.44, 14.19, 23.62], [2.37, 7.71, 23.68], [5.03, 12.75, 24.11], [4.97, 8.9, 24.28], [2.68, 12.42, 24.04], [2.7, 9.4, 24.04], [2.67, 3.07, 24.62], [0.97, 3.53, 24.82], [1.24, 7.22, 24.89], [1.09, 0.05, 24.9], [1.11, 7.3, 44.31], [5.19, 9.1, 44.65], [2.42, 9.1, 44.58], [3.77, 9.1, 43.07], [4.95, 7.3, 42.82], [2.4, 7.3, 42.77], [1.59, 7.31, 40.85], [0.66, 9.1, 40.85], [3.25, 9.1, 41.02], [4.27, 9.1, 39.19], [0.07, 7.3, 39.19], [2.68, 7.3, 39.19], [1.65, 7.3, 37.42], [0.64, 9.1, 37.42], [3.24, 9.09, 37.42], [4.27, 9.1, 35.65], [0.07, 7.3, 35.65], [2.68, 7.3, 35.65], [1.65, 7.3, 33.87], [0.64, 9.1, 33.87], [3.24, 9.09, 33.87], [4.27, 9.1, 32.1], [0.07, 7.3, 32.1], [2.68, 7.3, 32.1], [1.59, 7.3, 30.43], [0.67, 9.09, 30.46], [3.27, 9.05, 30.32], [3.82, 9.02, 28.33], [5.02, 7.3, 28.47], [2.48, 7.3, 28.57], [1.22, 7.24, 26.93], [5.15, 9.18, 26.56], [2.43, 9.08, 26.83], [1.11, 10.9, 44.31], [5.19, 12.69, 44.65], [2.42, 12.69, 44.58], [3.77, 12.69, 43.07], [4.95, 10.9, 42.82], [2.4, 10.9, 42.77], [1.59, 10.9, 40.85], [0.66, 12.7, 40.85], [3.25, 12.69, 41.02], [4.27, 12.69, 39.19], [0.07, 10.9, 39.19], [2.68, 10.9, 39.19], [1.65, 10.89, 37.42], [0.64, 12.69, 37.42], [3.24, 12.69, 37.42], [4.27, 12.69, 35.65], [0.07, 10.9, 35.65], [2.68, 10.9, 35.65], [1.65, 10.89, 33.87], [0.64, 12.69, 33.87], [3.24, 12.69, 33.87], [4.27, 12.69, 32.1], [0.07, 10.9, 32.1], [2.68, 10.9, 32.1], [1.55, 10.91, 30.45], [0.65, 12.73, 30.4], [3.21, 12.75, 30.26], [3.85, 12.56, 28.33], [5.08, 10.84, 28.6], [2.5, 10.79, 28.63], [1.2, 10.79, 27.08], [5.13, 12.41, 26.49], [2.38, 12.59, 26.95], [1.11, 0.12, 44.31], [5.19, 1.91, 44.65], [2.42, 1.91, 44.58], [3.77, 1.91, 43.07], [4.95, 0.11, 42.82], [2.4, 0.11, 42.77], [1.59, 0.12, 40.85], [0.66, 1.91, 40.85], [3.25, 1.91, 41.02], [4.27, 1.91, 39.19], [0.07, 0.11, 39.19], [2.68, 0.12, 39.19], [1.65, 0.11, 37.42], [0.64, 1.91, 37.42], [3.24, 1.9, 37.42], [4.27, 1.91, 35.65], [0.07, 0.11, 35.65], [2.68, 0.12, 35.65], [1.65, 0.11, 33.87], [0.64, 1.91, 33.87], [3.24, 1.9, 33.87], [4.27, 1.91, 32.1], [0.07, 0.11, 32.1], [2.68, 0.12, 32.1], [1.65, 0.18, 30.37], [0.64, 1.91, 30.39], [3.27, 1.85, 30.28], [3.87, 1.99, 28.23], [4.84, 14.32, 28.39], [2.34, 0.41, 28.36], [1.03, 14.25, 26.9], [0.3, 1.84, 26.93], [2.99, 2.68, 26.34], [1.11, 3.71, 44.31], [5.19, 5.51, 44.65], [2.42, 5.51, 44.58], [3.77, 5.51, 43.07], [4.95, 3.71, 42.82], [2.4, 3.71, 42.77], [1.59, 3.71, 40.85], [0.66, 5.51, 40.85], [3.25, 5.51, 41.02], [4.27, 5.51, 39.19], [0.07, 3.71, 39.19], [2.68, 3.71, 39.19], [1.65, 3.71, 37.42], [0.64, 5.5, 37.42], [3.24, 5.5, 37.42], [4.27, 5.51, 35.65], [0.07, 3.71, 35.65], [2.68, 3.71, 35.65], [1.65, 3.71, 33.87], [0.64, 5.5, 33.87], [3.24, 5.5, 33.87], [4.27, 5.51, 32.1], [0.07, 3.71, 32.1], [2.68, 3.71, 32.1], [1.57, 3.72, 30.42], [0.63, 5.51, 30.44], [3.22, 5.49, 30.3], [3.81, 5.5, 28.3], [4.98, 3.77, 28.53], [2.42, 3.63, 28.56], [1.13, 3.78, 26.92], [5.13, 5.51, 26.6], [2.43, 5.53, 26.82]], "largest_force_eV_per_A": 0.064}, "notes_on_the_results": {"warnings": ["Ca₂Al₂O₅'s bare levels, and so the dipole, are those of its partly filled plane, and may be far from a real surface's. So may the line-up, where the crystals hardly bond."]}, "run_times": ["structure search with the learned potential PET-MAD and D3 (258 atoms): 650 s on 16 vCPUs (AMD EPYC).", "r²SCAN+rVV10 potentials and edges of a bulk crystal in our DFT code, 2 runs (6 to 18 atoms): 4 to 8 s each on 16 vCPUs (AMD EPYC).", "HSE06 band edges of a bulk crystal in our DFT code, 2 runs (6 to 18 atoms): 7 to 14 s each on 16 vCPUs (AMD EPYC).", "r²SCAN+rVV10 relaxation of a slab in our DFT code, 3 runs (126 to 258 atoms): 139 to 783 s each on 16 vCPUs (AMD EPYC, Intel Xeon).", "r²SCAN+rVV10 single point of a slab in our DFT code, 3 runs (126 to 258 atoms): 55 to 529 s each on 16 vCPUs (AMD EPYC, Intel Xeon)."]}